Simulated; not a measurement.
{"series": "Paramagnetic N on a site of O, at the charge +2, with S = 1/2", "what_changes": "the host or the site, and with them perhaps the atom that holds the spin", "about": "These values are gathered from the members' own records, and the series may have further members that aren't given here. A pair of members is compared in the methods that have both. The methods disagree on it if two put it in opposite orders, each by more than any stated margin, and it's otherwise too close to tell if one is within that margin. Signs are counted likewise. A percentage is null where the mean size is within the margin. Agreement between methods doesn't show that they're right.", "quantities": [{"quantity": "the isotropic hyperfine coupling of ¹⁴N, in MHz", "methods_and_checks": ["These are calculated by DFT in VASP, in HSE06, a dielectric-dependent PBE0, r²SCAN and PBEsol, all at HSE06's static structure, with no spin–orbit coupling. Even in the hybrids, a small isotropic part can be off by tens of per cent or more for that reason, as each record's tests on radicals show. Each cell has one k-point. For the same spin density a coupling goes as 1/S. Against measured couplings, HSE06's median error in size was 7% for nuclei other than transition-metal guests' own, which passed our check, and 39% for those, which missed it: d³ and d⁵ ions were too small, and the d⁷ and d⁸ ions of Co, Ni and Cu too large."], "members": [{"member": "N_O(+2) in Hf₀.₅Zr₀.₅O₂ in hafnia's polar orthorhombic form, with Hf and Zr in alternate (001) planes", "note": "on site 2 of O's 4 kinds (2 Hf and 1 Zr at a mean 2.11 Å in the crystal); a small coupling of Zr is rough", "HSE06": 29.1, "DD-PBE0": 26.9}, {"member": "N_O(+2) in anatase TiO₂", "note": "never the lowest charge", "HSE06": 29.2, "DD-PBE0": 24.4}, {"member": "N_O(+2) in bixbyite In₂O₃", "HSE06": 26.5, "DD-PBE0": 25.5}, {"member": "N_O(+2) in bixbyite Y₂O₃", "HSE06": 21.0, "DD-PBE0": 21.4}, {"member": "N_O(+2) in hafnon, HfSiO₄", "note": "perhaps not the lowest state", "HSE06": 38.9, "DD-PBE0": 39.7}, {"member": "N_O(+2) in monoclinic HfO₂", "note": "on site 2 of O's 2 kinds (3 Hf at a mean 2.08 Å in the crystal)", "HSE06": 33.9, "DD-PBE0": 32.3}, {"member": "N_O(+2) in monoclinic ZrO₂", "note": "on site 2 of O's 2 kinds (3 Zr at a mean 2.09 Å in the crystal); a small coupling of Zr is rough", "HSE06": 32.6, "DD-PBE0": 30.2}, {"member": "N_O(+2) in polar orthorhombic HfO₂", "note": "on site 1 of O's 2 kinds (3 Hf at a mean 2.10 Å in the crystal); its own record has a further note", "DD-PBE0": 27.6}, {"member": "N_O(+2) in rock-salt MgO", "note": "never the lowest charge", "HSE06": 22.7, "DD-PBE0": 25.6}, {"member": "N_O(+2) in rutile GeO₂", "note": "never the lowest charge", "HSE06": 45.5, "DD-PBE0": 45.2}, {"member": "N_O(+2) in rutile SnO₂", "note": "never the lowest charge", "HSE06": 43.8, "DD-PBE0": 43.2}, {"member": "N_O(+2) in wurtzite ZnO", "note": "never the lowest charge", "HSE06": 19.9, "DD-PBE0": 19.0, "PBEsol": 13.3}, {"member": "N_O(+2) in zircon, ZrSiO₄", "note": "a small coupling of Zr is rough; perhaps not the lowest state", "HSE06": 38.9, "DD-PBE0": 39.0, "r²SCAN": 63.7}, {"member": "N_O(+2) in α-Al₂O₃", "HSE06": 31.1, "DD-PBE0": 33.8, "r²SCAN": 54.0, "PBEsol": 21.2}, {"member": "N_O(+2) in β-Ga₂O₃", "note": "on site 1 of O's 3 kinds (3 Ga at a mean 1.91 Å in the crystal)", "HSE06": 33.4, "DD-PBE0": 34.0, "r²SCAN": 54.7, "PBEsol": 21.1}, {"member": "N_O(+2) in θ-Al₂O₃", "note": "on site 1 of O's 3 kinds (3 Al at a mean 1.83 Å in the crystal)", "HSE06": 30.1, "DD-PBE0": 33.8, "r²SCAN": 51.9}]}, {"quantity": "the net spin in the space that is nearer to the guest than to any other atom, in electrons", "methods_and_checks": ["These are calculated by DFT in VASP, in HSE06, a dielectric-dependent PBE0, r²SCAN and PBEsol, all at HSE06's static structure, with no spin–orbit coupling. Even in the hybrids, a small isotropic part can be off by tens of per cent or more for that reason, as each record's tests on radicals show. Each cell has one k-point. For the same spin density a coupling goes as 1/S. Against measured couplings, HSE06's median error in size was 7% for nuclei other than transition-metal guests' own, which passed our check, and 39% for those, which missed it: d³ and d⁵ ions were too small, and the d⁷ and d⁸ ions of Co, Ni and Cu too large."], "members": [{"member": "N_O(+2) in Hf₀.₅Zr₀.₅O₂ in hafnia's polar orthorhombic form, with Hf and Zr in alternate (001) planes", "note": "on site 2 of O's 4 kinds (2 Hf and 1 Zr at a mean 2.11 Å in the crystal); a small coupling of Zr is rough", "HSE06": 0.76, "DD-PBE0": 0.75, "r²SCAN": 0.743, "PBEsol": 0.682}, {"member": "N_O(+2) in anatase TiO₂", "note": "never the lowest charge", "HSE06": 0.718, "DD-PBE0": 0.698, "r²SCAN": 0.707, "PBEsol": 0.642}, {"member": "N_O(+2) in bixbyite In₂O₃", "HSE06": 0.645, "DD-PBE0": 0.642, "r²SCAN": 0.633, "PBEsol": 0.574}, {"member": "N_O(+2) in bixbyite Y₂O₃", "HSE06": 0.703, "DD-PBE0": 0.707, "r²SCAN": 0.693, "PBEsol": 0.645}, {"member": "N_O(+2) in hafnon, HfSiO₄", "note": "perhaps not the lowest state", "HSE06": 0.803, "DD-PBE0": 0.809, "r²SCAN": 0.777, "PBEsol": 0.695}, {"member": "N_O(+2) in monoclinic HfO₂", "note": "on site 2 of O's 2 kinds (3 Hf at a mean 2.08 Å in the crystal)", "HSE06": 0.784, "DD-PBE0": 0.777, "r²SCAN": 0.766, "PBEsol": 0.703}, {"member": "N_O(+2) in monoclinic ZrO₂", "note": "on site 2 of O's 2 kinds (3 Zr at a mean 2.09 Å in the crystal); a small coupling of Zr is rough", "HSE06": 0.775, "DD-PBE0": 0.765, "r²SCAN": 0.759, "PBEsol": 0.696}, {"member": "N_O(+2) in polar orthorhombic HfO₂", "note": "on site 1 of O's 2 kinds (3 Hf at a mean 2.10 Å in the crystal); its own record has a further note", "HSE06": 0.761, "DD-PBE0": 0.753, "r²SCAN": 0.744, "PBEsol": 0.682}, {"member": "N_O(+2) in rock-salt MgO", "note": "never the lowest charge", "HSE06": 0.725, "DD-PBE0": 0.746, "r²SCAN": 0.703, "PBEsol": 0.638}, {"member": "N_O(+2) in rutile GeO₂", "note": "never the lowest charge", "HSE06": 0.789, "DD-PBE0": 0.789, "r²SCAN": 0.764, "PBEsol": 0.674}, {"member": "N_O(+2) in rutile SnO₂", "note": "never the lowest charge", "HSE06": 0.797, "DD-PBE0": 0.795, "r²SCAN": 0.78, "PBEsol": 0.706}, {"member": "N_O(+2) in wurtzite ZnO", "note": "never the lowest charge", "HSE06": 0.51, "DD-PBE0": 0.506, "r²SCAN": 0.495, "PBEsol": 0.447}, {"member": "N_O(+2) in zircon, ZrSiO₄", "note": "a small coupling of Zr is rough; perhaps not the lowest state", "HSE06": 0.802, "DD-PBE0": 0.805, "r²SCAN": 0.777, "PBEsol": 0.696}, {"member": "N_O(+2) in α-Al₂O₃", "HSE06": 0.73, "DD-PBE0": 0.751, "r²SCAN": 0.702, "PBEsol": 0.628}, {"member": "N_O(+2) in β-Ga₂O₃", "note": "on site 1 of O's 3 kinds (3 Ga at a mean 1.91 Å in the crystal)", "HSE06": 0.691, "DD-PBE0": 0.695, "r²SCAN": 0.683, "PBEsol": 0.625}, {"member": "N_O(+2) in θ-Al₂O₃", "note": "on site 1 of O's 3 kinds (3 Al at a mean 1.83 Å in the crystal)", "HSE06": 0.711, "DD-PBE0": 0.73, "r²SCAN": 0.701, "PBEsol": 0.641}], "agreement": {"margin": 0.02, "all methods": {"on_each_member's_sign": {"agree": 16, "disagree": 0}, "on_each_pair's_order": {"agree": 74, "disagree": 1, "too_close_to_tell": 45}}, "DD-PBE0 against HSE06": {"on_each_member's_sign": {"agree": 16, "disagree": 0}, "on_each_pair's_order": {"agree": 87, "disagree": 0, "too_close_to_tell": 33}, "mean_difference": 0.000875, "mean_absolute_difference_as_percent_of_the_mean_size": 1.2, "mean_absolute_difference_in_changes_between_members_as_percent_of_their_mean_size": 17.2}, "r²SCAN against HSE06": {"on_each_member's_sign": {"agree": 16, "disagree": 0}, "on_each_pair's_order": {"agree": 88, "disagree": 0, "too_close_to_tell": 32}, "mean_difference": -0.0173, "mean_absolute_difference_as_percent_of_the_mean_size": 2.4, "mean_absolute_difference_in_changes_between_members_as_percent_of_their_mean_size": 9.5}, "PBEsol against HSE06": {"on_each_member's_sign": {"agree": 16, "disagree": 0}, "on_each_pair's_order": {"agree": 81, "disagree": 0, "too_close_to_tell": 39}, "mean_difference": -0.0831, "mean_absolute_difference_as_percent_of_the_mean_size": 11.4, "mean_absolute_difference_in_changes_between_members_as_percent_of_their_mean_size": 25.5}}}]}